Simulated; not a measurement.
{"material": "Cmcm HfSi₂(010) on Cmcm KCuO₂(010)", "family": "metals on semiconductors and insulators", "design": {"substrate": "KCuO2", "film": "HfSi2", "fit": 1}, "method": "One abrupt interface between two stoichiometric slabs in vacuum, at 0 K, with the film strained to the substrate. Indices are on the axes of each space group's standard setting. Each crystal was relaxed beforehand in r²SCAN+rVV10 in VASP. The learned potential PET-MAD ranked its faces and endings, and with D3 chose the arrangement, and but for magnetic metals and some other magnets set the film's thinning and inner displacements and each slab's far face, which DFT holds as they are. r²SCAN+rVV10 in our DFT code (PAW, 480 eV, dipole correction) relaxed up to 6 Å on each side of the interface, and the same atoms of each slab alone, for up to three pairs of endings. The values are those of the pair with the highest work of separation less the cost of its two cuts, which is the potential's less what the bare slabs gain in DFT. That pair's bare film is then compared, by its shape, with a table, made once beforehand, of the substrates that this library's calculations relaxed for the same cut of its face. Here the most like of them lies clearly above the lowest in a cell that tiles this one, of those with no more paired anions. So the film is also started from that lowest slab, strained to fit, and relaxed and run in the same way as the search's. It ends 0.15 J/m² lower, so the work of separation, the film's bare levels and the dipole are that film's. Band edges are those of the unstrained bulk crystals in HSE06, plus any spin–orbit shift, lined up by the atoms' potentials in each slab's middle, and followed to the interface along any field there. The spin–orbit shifts of KCuO₂ are from r²SCAN in VASP.", "check_against_measurements": {"summary": "The barriers were compared with published measurements on 249 pairs, whatever face was measured and with a pair's two barriers related by its measured gap, and were 0.45 eV off for electrons and 0.53 for holes (root mean square), with the largest misses on wide gaps. Their differences between two substrates under one metal beat predicting none, though for electrons only narrowly without the gaps of over 5 eV, but those between two metals on one substrate didn't: they were 0.44 eV off against 0.38, though 70% of those measured at 0.2 eV or more had the right sign. The works were compared with those of 62 pairs, mostly from liquid drops on ceramics or glass and then raised by 28% (the median by which the solid metals' calculated surface energies exceed their liquids' measured surface tensions), and were 0.76 J/m² too high on average, most of all on nitrides, SiC and diamond, and their differences were worse than predicting none (1.04 against 0.54 J/m²). The dipole is unchecked. Where two metals' barriers were calculated to differ by 0.65 eV or more, the measured difference was typically a third of that, so a ranking of metals is the calculation's, and may not hold in real contacts. The 25 electron barriers that were calculated at 0.6 eV or less, with 1.5 eV or more for holes, were 0.5 eV too low on average. About a fifth of the library was added after this comparison: most of its magnets, ordered alloys and semimetals, every crystal of over 24 atoms, and those with Pr, Nd or a noble gas. Eleven electron barriers with those metals, seven of them Cr's, were then 0.77 eV off, or 0.43 without Cr on BN, which was 2.2 eV too low. Three more were stopped unfinished.", "properties": {"electron barrier": {"bar": "missed, with an error in a change of substrate of 0.63 eV, against a bar of 0.40 and 1.31 for predicting no change", "least_change_taken_as_resolved": "0.65 eV"}, "hole barrier": {"bar": "missed, with an error in a change of substrate of 0.80 eV, against a bar of 0.40 and 1.71 for predicting no change", "least_change_taken_as_resolved": "0.8 eV"}}, "failed": {"a barrier's change between two metals on one substrate": "an error of 0.44 eV, against a bar of 0.40 and 0.38 for predicting no change", "work of separation": "an error in a change of 1.04 J/m², against a bar of 0.45 and 0.54 for predicting no change"}}, "known_limit": "Against measurements of liquid metals on crystals with a gap, this method's works of separation did worse than predicting no change. They are those of ideal, clean faces, and can be many times the measured ones, above all on diamond, SiC and nitrides. Our DFT code often warns that a k-mesh, which is shifted off Γ, lacks the crystal's symmetry. For 107 bulk crystals with that warning, the HSE06 gaps were within 0.1 eV of VASP's. Its effect on the slabs is untested.", "warnings": ["Nothing tests how far the two crystals would react in time, or whether this interface could be grown. Other faces, endings or oxygen contents can give very different values."], "caution": "Some of these results are doubtful; see the notes after them.", "substrate": {"formula": "KCuO2", "space_group": "Cmcm", "lattice_lengths_A": [4.301, 11.591, 5.406], "face": "(010)", "cells_in_the_ending": 1, "outer_planes_before_relaxing": "K, O₂ at 1.1 Å, Cu₂ at 2.3 Å", "on_the_relaxed_bare_face": "each element's outermost atom lies at a depth of 0.0 Å for K, 0.9 Å for O and 2.1 Å for Cu", "hse06_gap_eV": 2.94, "r2scan_rvv10_gap_without_spin_orbit_coupling_eV": 1.23, "spin_orbit_coupling_included": true, "bare_ionisation_energy_eV": 4.3, "bare_electron_affinity_eV": 1.36}, "film": {"formula": "HfSi2", "space_group": "Cmcm", "lattice_lengths_A": [3.649, 14.542, 3.638], "face": "(010)", "cells_in_the_ending": 1, "outer_planes_before_relaxing": "Hf, Si at 0.8 Å, Si at 2.3 Å", "on_the_relaxed_bare_face": "each element's outermost atom lies at a depth of 0.0 Å for Si and 0.5 Å for Hf", "note": "The lattice lengths are the unstrained crystal's, and the bare levels the strained film's.", "bare_work_function_eV": 4.01}, "fit": "8 cells of HfSi₂(010) on 5 of KCuO₂(010), with [101] along [001], in 116.3 Å² and 256 atoms; the film is strained by +5.0% and +4.3% in the plane and −3.2% along its normal", "values": {"electron_barrier_eV": 0.44, "hole_barrier_eV": 2.51, "work_of_separation_J_per_m2": 3.39, "shortest_distance_across_A": 1.73, "interface_dipole_eV": 2.21}, "standard_errors": {"electron_barrier_eV": 0.2, "hole_barrier_eV": 0.2, "interface_dipole_eV": 0.2}, "definitions": {"electron_barrier_eV": "The substrate's conduction edge less the Fermi level.", "hole_barrier_eV": "The Fermi level less the substrate's valence edge.", "work_of_separation_J_per_m2": "The energy to part the interface into two relaxed slabs, with the film still strained.", "shortest_distance_across_A": "The shortest distance between an atom of the substrate and one of the film.", "interface_dipole_eV": "How far joining raises the film's levels against the substrate's, from where a common vacuum level puts them.", "standard_errors": "Rough allowances for tied endings, a field in a slab, charge in r²SCAN's bands or a semimetal's gap on the k-mesh. They aren't statistical, and leave out the method's own error."}, "search": ["the learned potential PET-MAD, with D3's dispersion, relaxed 30 placings of 3 pairs of endings, and has a work of separation of 3.59 J/m² for this one, against its own bare slabs", "KCuO₂ ends, before relaxing and in one cell of its face, in K, O₂ at 1.1 Å, Cu₂ at 2.3 Å", "HfSi₂ ends, before relaxing and in one cell of its face, in Hf, Si at 0.8 Å, Si at 2.3 Å"], "other_endings": [], "bonding": "shortest distance across 1.73 Å (Si–O, the film's atom first); contacts within 1.17 times their covalent radii and 0.7 Å of both atoms' shortest: Si–O 1.7 per nm² at 1.73 Å, Hf–O 10.3 per nm² at 1.84–2.26 Å, Si–K 3.4 per nm² at 3.26–3.43 Å", "structure": {"cell_A": [[0.0, 5.406, 0.0], [-21.505, 0.0, 0.0], [0.0, 0.0, 50.4]], "symbols": "K O O Cu Cu O O K K O O Cu Cu O O K K O O Cu Cu O O K K O O Cu Cu O O K K O O Cu Cu O O K K O O Cu Cu O O K K O O Cu Cu O O K K O O Cu Cu O O K K O O Cu Cu O O K K O O Cu Cu O O K K O O Cu Cu O O K K O O Cu Cu O O K K O O Cu Cu O O K K O O Cu Cu O O K K O O Cu Cu O O K K O O Cu Cu O O K K O O Cu Cu O O K K O O Cu Cu O O K K O O Cu Cu O O K K O O Cu Cu O O K Si Si Hf Si Si Hf Si Si Hf Si Si Hf Si Si Hf Si Si Hf Si Si Hf Si Si Hf Si Si Hf Si Si Hf Si Si Hf Si Si Hf Si Si Hf Si Si Hf Si Si Hf Si Si Hf Si Si Hf Si Si Hf Si Si Hf Si Si Hf Si Si Hf Si Si Hf Si Si Hf Si Si Hf Si Si Hf Si Si Hf Si Si Hf Si Si Hf Si Si Hf Si Si Hf Si Si Hf Si Si Hf", "substrate_atoms": 160, "positions_from_the_learned_potential_A": [[-15.05, 1.35, 7.67], [-17.2, 2.68, 8.58], [-17.2, 0.03, 8.58], [-12.9, 4.06, 9.76], [-17.2, 1.35, 9.83], [-17.21, 2.73, 11.01], [-17.2, 5.38, 11.01], [-15.05, 4.05, 12.1], [-17.2, 1.35, 13.26], [-15.05, 2.68, 14.35], [-15.05, 0.03, 14.35], [-15.05, 4.05, 15.55], [-15.05, 1.35, 15.61], [-15.05, 2.73, 16.8], [-15.05, 5.38, 16.8], [-17.2, 4.05, 17.89], [-15.05, 1.35, 19.06], [-17.2, 2.68, 20.15], [-17.2, 0.03, 20.15], [-12.9, 4.05, 21.34], [-17.2, 1.35, 21.4], [-17.2, 2.73, 22.6], [-17.2, 5.38, 22.6], [-15.05, 4.05, 23.69], [-17.57, 1.36, 24.77], [-13.87, 3.61, 26.38], [-15.54, 1.29, 26.27], [-14.83, 5.11, 26.46], [-14.69, 2.45, 27.55], [-15.68, 4.26, 30.24], [-14.97, 1.53, 29.16], [-12.65, 0.37, 28.39], [-10.75, 1.35, 7.67], [-12.9, 2.68, 8.58], [-12.9, 0.03, 8.58], [-8.6, 4.06, 9.76], [-12.9, 1.35, 9.83], [-12.9, 2.73, 11.01], [-12.9, 5.38, 11.01], [-10.75, 4.05, 12.1], [-12.9, 1.35, 13.26], [-10.75, 2.68, 14.35], [-10.75, 0.03, 14.35], [-10.75, 4.05, 15.55], [-10.75, 1.35, 15.61], [-10.75, 2.73, 16.8], [-10.75, 5.38, 16.8], [-12.9, 4.05, 17.89], [-10.75, 1.35, 19.06], [-12.9, 2.68, 20.15], [-12.9, 0.03, 20.15], [-8.6, 4.05, 21.34], [-12.9, 1.35, 21.4], [-12.9, 2.73, 22.6], [-12.9, 5.38, 22.6], [-10.75, 4.05, 23.69], [-12.88, 1.28, 24.74], [-10.59, 2.41, 25.98], [-11.21, 5.12, 26.23], [-12.02, 3.45, 26.44], [-10.28, 1.04, 27.13], [-12.2, 3.25, 29.06], [-9.8, 0.74, 28.94], [-9.67, 3.62, 28.17], [-6.45, 1.35, 7.67], [-8.6, 2.68, 8.58], [-8.6, 0.03, 8.58], [-4.3, 4.06, 9.76], [-8.6, 1.35, 9.83], [-8.6, 2.73, 11.01], [-8.6, 5.38, 11.01], [-6.45, 4.05, 12.1], [-8.6, 1.35, 13.26], [-6.45, 2.68, 14.35], [-6.45, 0.03, 14.35], [-6.45, 4.05, 15.55], [-6.45, 1.35, 15.61], [-6.45, 2.73, 16.8], [-6.45, 5.38, 16.8], [-8.6, 4.05, 17.89], [-6.45, 1.35, 19.06], [-8.6, 2.68, 20.15], [-8.6, 0.03, 20.15], [-4.3, 4.05, 21.34], [-8.6, 1.35, 21.4], [-8.6, 2.73, 22.6], [-8.6, 5.38, 22.6], [-6.45, 4.05, 23.69], [-8.49, 1.42, 24.73], [-6.41, 2.81, 26.2], [-6.7, 0.18, 26.24], [-6.85, 4.23, 27.34], [-6.95, 1.46, 27.44], [-7.09, 2.89, 28.79], [-6.2, 5.21, 30.11], [-4.37, 2.86, 28.12], [-2.14, 1.35, 7.67], [-4.3, 2.68, 8.58], [-4.3, 0.03, 8.58], [-21.5, 4.06, 9.76], [-4.3, 1.35, 9.83], [-4.3, 2.73, 11.01], [-4.3, 5.38, 11.01], [-2.14, 4.05, 12.1], [-4.3, 1.35, 13.26], [-2.15, 2.68, 14.35], [-2.15, 0.03, 14.35], [-2.15, 4.05, 15.55], [-2.15, 1.35, 15.61], [-2.15, 2.73, 16.8], [-2.15, 5.38, 16.8], [-4.3, 4.05, 17.89], [-2.15, 1.35, 19.06], [-4.3, 2.68, 20.15], [-4.3, 0.03, 20.15], [-0.0, 4.05, 21.34], [-4.3, 1.35, 21.4], [-4.3, 2.73, 22.6], [-4.3, 5.38, 22.6], [-2.15, 4.05, 23.69], [-4.39, 1.47, 24.89], [-2.54, 3.58, 26.38], [-1.92, 0.77, 25.99], [-2.85, 5.22, 27.22], [-1.81, 2.06, 27.23], [-1.57, 2.86, 28.91], [-3.75, 0.08, 28.83], [-0.06, 4.41, 27.32], [-19.35, 1.35, 7.67], [-21.5, 2.68, 8.58], [-21.5, 0.03, 8.58], [-17.2, 4.06, 9.76], [-21.5, 1.35, 9.83], [-0.0, 2.73, 11.01], [-21.5, 5.38, 11.01], [-19.35, 4.05, 12.1], [-21.51, 1.35, 13.26], [-19.35, 2.68, 14.35], [-19.35, 0.03, 14.35], [-19.35, 4.05, 15.55], [-19.35, 1.35, 15.61], [-19.35, 2.73, 16.8], [-19.35, 5.38, 16.8], [-21.51, 4.05, 17.89], [-19.35, 1.35, 19.06], [-21.51, 2.68, 20.15], [-21.51, 0.03, 20.15], [-17.2, 4.05, 21.34], [-21.51, 1.35, 21.4], [-21.51, 2.73, 22.6], [-21.51, 5.38, 22.6], [-19.35, 4.05, 23.69], [-21.38, 1.32, 24.64], [-19.69, 2.69, 25.95], [-19.21, 5.32, 26.35], [-18.78, 3.68, 27.18], [-19.88, 1.46, 27.25], [-17.99, 3.52, 28.84], [-20.27, 0.76, 28.91], [-17.27, 0.69, 28.18], [-16.34, 4.67, 42.73], [-19.02, 4.65, 42.73], [-17.69, 0.6, 40.65], [-17.69, 3.31, 40.09], [-16.34, 1.95, 38.52], [-16.34, 4.66, 37.82], [-15.0, 0.6, 35.75], [-17.68, 0.6, 35.77], [-16.34, 2.03, 33.7], [-16.37, 4.75, 33.19], [-17.72, 0.74, 31.51], [-17.64, 3.46, 30.69], [-0.21, 4.67, 42.73], [-2.89, 4.65, 42.73], [-1.56, 0.6, 40.65], [-1.56, 3.31, 40.09], [-0.21, 1.95, 38.52], [-0.21, 4.66, 37.82], [-20.37, 0.6, 35.75], [-1.55, 0.6, 35.77], [-0.21, 1.94, 33.71], [-0.2, 4.63, 33.04], [-1.52, 0.47, 31.45], [-1.55, 3.15, 30.76], [-19.03, 1.96, 42.73], [-0.2, 1.95, 42.73], [-20.38, 3.31, 40.65], [-20.37, 0.6, 40.09], [-19.03, 4.66, 38.52], [-19.03, 1.96, 37.82], [-17.69, 3.3, 35.75], [-20.37, 3.31, 35.77], [-19.04, 4.68, 33.72], [-19.04, 2.02, 33.01], [-20.39, 3.36, 31.43], [-20.36, 0.66, 30.77], [-5.59, 4.67, 42.73], [-8.27, 4.65, 42.73], [-6.93, 0.6, 40.65], [-6.93, 3.31, 40.09], [-5.59, 1.95, 38.52], [-5.59, 4.66, 37.82], [-4.24, 0.6, 35.75], [-6.93, 0.6, 35.77], [-5.61, 1.9, 33.68], [-5.56, 4.57, 33.04], [-6.99, 0.62, 31.45], [-6.97, 3.29, 30.72], [-2.9, 1.96, 42.73], [-5.58, 1.95, 42.73], [-4.25, 3.31, 40.65], [-4.25, 0.6, 40.09], [-2.9, 4.66, 38.52], [-2.9, 1.96, 37.82], [-1.56, 3.3, 35.75], [-4.24, 3.31, 35.77], [-2.91, 4.59, 33.7], [-2.9, 1.85, 32.99], [-4.26, 3.06, 31.43], [-4.21, 0.29, 30.64], [-10.97, 4.67, 42.73], [-13.64, 4.65, 42.73], [-12.31, 0.6, 40.65], [-12.31, 3.31, 40.09], [-10.96, 1.95, 38.52], [-10.97, 4.66, 37.82], [-9.62, 0.6, 35.75], [-12.31, 0.6, 35.77], [-10.95, 1.96, 33.74], [-10.94, 4.67, 33.07], [-12.32, 0.59, 31.56], [-12.28, 3.25, 30.9], [-8.28, 1.96, 42.73], [-10.95, 1.95, 42.73], [-9.62, 3.31, 40.65], [-9.62, 0.6, 40.09], [-8.28, 4.66, 38.52], [-8.28, 1.96, 37.82], [-6.93, 3.3, 35.75], [-9.62, 3.31, 35.77], [-8.25, 4.69, 33.7], [-8.3, 2.02, 33.08], [-9.6, 3.36, 31.5], [-9.65, 0.69, 30.83], [-13.66, 1.96, 42.73], [-16.33, 1.95, 42.73], [-15.0, 3.31, 40.65], [-15.0, 0.6, 40.09], [-13.65, 4.66, 38.52], [-13.66, 1.96, 37.82], [-12.31, 3.3, 35.75], [-14.99, 3.31, 35.77], [-13.65, 4.67, 33.74], [-13.62, 1.93, 33.14], [-14.95, 3.43, 31.6], [-15.01, 0.78, 30.88]], "relaxed_positions_A": [[-15.05, 1.35, 7.67], [-17.2, 2.68, 8.58], [-17.2, 0.03, 8.58], [-12.9, 4.06, 9.76], [-17.2, 1.35, 9.83], [-17.21, 2.73, 11.01], [-17.2, 5.38, 11.01], [-15.05, 4.05, 12.1], [-17.2, 1.35, 13.26], [-15.05, 2.68, 14.35], [-15.05, 0.03, 14.35], [-15.05, 4.05, 15.55], [-15.05, 1.35, 15.61], [-15.05, 2.73, 16.8], [-15.05, 5.38, 16.8], [-17.2, 4.05, 17.89], [-15.05, 1.35, 19.06], [-17.2, 2.68, 20.15], [-17.2, 0.03, 20.15], [-12.9, 4.05, 21.34], [-17.2, 1.35, 21.4], [-17.2, 2.73, 22.6], [-17.2, 5.38, 22.6], [-15.05, 4.05, 23.69], [-17.59, 1.35, 24.78], [-13.84, 3.61, 26.4], [-15.55, 1.26, 26.22], [-14.84, 5.08, 26.44], [-14.69, 2.42, 27.52], [-15.64, 4.17, 30.21], [-14.96, 1.46, 29.14], [-12.66, 0.36, 28.34], [-10.75, 1.35, 7.67], [-12.9, 2.68, 8.58], [-12.9, 0.03, 8.58], [-8.6, 4.06, 9.76], [-12.9, 1.35, 9.83], [-12.9, 2.73, 11.01], [-12.9, 5.38, 11.01], [-10.75, 4.05, 12.1], [-12.9, 1.35, 13.26], [-10.75, 2.68, 14.35], [-10.75, 0.03, 14.35], [-10.75, 4.05, 15.55], [-10.75, 1.35, 15.61], [-10.75, 2.73, 16.8], [-10.75, 5.38, 16.8], [-12.9, 4.05, 17.89], [-10.75, 1.35, 19.06], [-12.9, 2.68, 20.15], [-12.9, 0.03, 20.15], [-8.6, 4.05, 21.34], [-12.9, 1.35, 21.4], [-12.9, 2.73, 22.6], [-12.9, 5.38, 22.6], [-10.75, 4.05, 23.69], [-12.87, 1.26, 24.77], [-10.58, 2.4, 25.93], [-11.2, 5.11, 26.22], [-12.0, 3.44, 26.41], [-10.27, 1.05, 27.12], [-12.15, 3.26, 29.05], [-9.81, 0.75, 28.94], [-9.63, 3.65, 28.1], [-6.45, 1.35, 7.67], [-8.6, 2.68, 8.58], [-8.6, 0.03, 8.58], [-4.3, 4.06, 9.76], [-8.6, 1.35, 9.83], [-8.6, 2.73, 11.01], [-8.6, 5.38, 11.01], [-6.45, 4.05, 12.1], [-8.6, 1.35, 13.26], [-6.45, 2.68, 14.35], [-6.45, 0.03, 14.35], [-6.45, 4.05, 15.55], [-6.45, 1.35, 15.61], [-6.45, 2.73, 16.8], [-6.45, 5.38, 16.8], [-8.6, 4.05, 17.89], [-6.45, 1.35, 19.06], [-8.6, 2.68, 20.15], [-8.6, 0.03, 20.15], [-4.3, 4.05, 21.34], [-8.6, 1.35, 21.4], [-8.6, 2.73, 22.6], [-8.6, 5.38, 22.6], [-6.45, 4.05, 23.69], [-8.5, 1.41, 24.75], [-6.47, 2.85, 26.18], [-6.66, 0.23, 26.24], [-6.81, 4.28, 27.33], [-6.93, 1.51, 27.42], [-7.05, 2.95, 28.79], [-6.18, 5.35, 30.03], [-4.35, 2.85, 28.09], [-2.14, 1.35, 7.67], [-4.3, 2.68, 8.58], [-4.3, 0.03, 8.58], [-21.5, 4.06, 9.76], [-4.3, 1.35, 9.83], [-4.3, 2.73, 11.01], [-4.3, 5.38, 11.01], [-2.14, 4.05, 12.1], [-4.3, 1.35, 13.26], [-2.15, 2.68, 14.35], [-2.15, 0.03, 14.35], [-2.15, 4.05, 15.55], [-2.15, 1.35, 15.61], [-2.15, 2.73, 16.8], [-2.15, 5.38, 16.8], [-4.3, 4.05, 17.89], [-2.15, 1.35, 19.06], [-4.3, 2.68, 20.15], [-4.3, 0.03, 20.15], [0.0, 4.05, 21.34], [-4.3, 1.35, 21.4], [-4.3, 2.73, 22.6], [-4.3, 5.38, 22.6], [-2.15, 4.05, 23.69], [-4.42, 1.47, 24.92], [-2.53, 3.61, 26.34], [-1.99, 0.85, 25.93], [-2.82, 5.26, 27.2], [-1.8, 2.09, 27.21], [-1.58, 2.83, 28.94], [-3.67, 0.01, 28.83], [-0.08, 4.43, 27.36], [-19.35, 1.35, 7.67], [-21.5, 2.68, 8.58], [-21.5, 0.03, 8.58], [-17.2, 4.06, 9.76], [-21.5, 1.35, 9.83], [-0.0, 2.73, 11.01], [-21.5, 5.38, 11.01], [-19.35, 4.05, 12.1], [-21.51, 1.35, 13.26], [-19.35, 2.68, 14.35], [-19.35, 0.03, 14.35], [-19.35, 4.05, 15.55], [-19.35, 1.35, 15.61], [-19.35, 2.73, 16.8], [-19.35, 5.38, 16.8], [-21.51, 4.05, 17.89], [-19.35, 1.35, 19.06], [-21.51, 2.68, 20.15], [-21.51, 0.03, 20.15], [-17.2, 4.05, 21.34], [-21.51, 1.35, 21.4], [-21.51, 2.73, 22.6], [-21.51, 5.38, 22.6], [-19.35, 4.05, 23.69], [-21.39, 1.31, 24.66], [-19.66, 2.66, 25.94], [-19.27, 5.32, 26.32], [-18.83, 3.69, 27.18], [-19.89, 1.45, 27.25], [-18.04, 3.58, 28.86], [-20.25, 0.8, 28.95], [-17.28, 0.72, 28.14], [-16.34, 4.68, 42.79], [-19.02, 4.66, 42.79], [-17.69, 0.61, 40.7], [-17.69, 3.32, 40.14], [-16.34, 1.96, 38.58], [-16.34, 4.67, 37.88], [-15.0, 0.61, 35.81], [-17.68, 0.61, 35.83], [-16.33, 2.02, 33.74], [-16.35, 4.73, 33.14], [-17.68, 0.74, 31.51], [-17.64, 3.51, 30.68], [-0.22, 4.68, 42.79], [-2.89, 4.66, 42.79], [-1.56, 0.61, 40.7], [-1.56, 3.32, 40.14], [-0.21, 1.96, 38.58], [-0.22, 4.67, 37.88], [-20.37, 0.61, 35.81], [-1.55, 0.61, 35.83], [-0.22, 1.94, 33.75], [-0.2, 4.63, 33.09], [-1.51, 0.48, 31.48], [-1.55, 3.16, 30.77], [-19.03, 1.97, 42.79], [-0.2, 1.95, 42.79], [-20.38, 3.32, 40.7], [-20.38, 0.61, 40.14], [-19.03, 4.67, 38.58], [-19.03, 1.96, 37.88], [-17.69, 3.31, 35.81], [-20.37, 3.32, 35.83], [-19.03, 4.69, 33.77], [-19.04, 2.02, 33.04], [-20.38, 3.34, 31.46], [-20.35, 0.64, 30.79], [-5.59, 4.68, 42.79], [-8.27, 4.66, 42.79], [-6.94, 0.61, 40.7], [-6.94, 3.32, 40.14], [-5.59, 1.96, 38.58], [-5.59, 4.67, 37.88], [-4.25, 0.61, 35.81], [-6.93, 0.61, 35.83], [-5.6, 1.93, 33.73], [-5.6, 4.63, 32.98], [-6.99, 0.66, 31.37], [-6.97, 3.34, 30.71], [-2.9, 1.97, 42.79], [-5.58, 1.95, 42.79], [-4.25, 3.32, 40.7], [-4.25, 0.61, 40.14], [-2.9, 4.67, 38.58], [-2.9, 1.96, 37.88], [-1.56, 3.31, 35.81], [-4.24, 3.32, 35.83], [-2.92, 4.6, 33.74], [-2.91, 1.86, 33.0], [-4.28, 3.07, 31.44], [-4.19, 0.26, 30.61], [-10.97, 4.68, 42.79], [-13.64, 4.66, 42.79], [-12.31, 0.61, 40.7], [-12.31, 3.32, 40.14], [-10.97, 1.96, 38.58], [-10.97, 4.67, 37.88], [-9.62, 0.61, 35.81], [-12.31, 0.61, 35.83], [-10.95, 1.97, 33.78], [-10.94, 4.68, 33.1], [-12.33, 0.59, 31.58], [-12.25, 3.26, 30.89], [-8.28, 1.97, 42.79], [-10.96, 1.95, 42.79], [-9.62, 3.32, 40.7], [-9.62, 0.61, 40.14], [-8.28, 4.67, 38.58], [-8.28, 1.96, 37.88], [-6.93, 3.31, 35.81], [-9.62, 3.32, 35.83], [-8.26, 4.68, 33.75], [-8.28, 2.0, 33.1], [-9.58, 3.36, 31.52], [-9.66, 0.67, 30.82], [-13.66, 1.97, 42.79], [-16.33, 1.95, 42.79], [-15.0, 3.32, 40.7], [-15.0, 0.61, 40.14], [-13.65, 4.67, 38.58], [-13.66, 1.96, 37.88], [-12.31, 3.31, 35.81], [-15.0, 3.32, 35.83], [-13.65, 4.67, 33.78], [-13.62, 1.95, 33.18], [-14.9, 3.37, 31.55], [-15.01, 0.73, 30.87]], "largest_force_eV_per_A": 0.03}, "notes_on_the_results": {"warnings": ["The Fermi level has reached r²SCAN's own conduction band, whose carriers hold it back, so the barriers are less sure. The edges are read just behind the relaxed atoms.", "The joined cell has rearranged, moving an atom of K in KCuO₂ by 2.5 Å, and another search could end elsewhere.", "The crystals have begun to react or mix, and the values include that. These atoms have lost at least half of their shortest bonds to their own crystal, and are bonded to the other: 2 O of KCuO₂ (from Cu to Si) and 7 O of KCuO₂ (from Cu to Hf).", "The joined cell is the search's own, and wasn't started again from the lower bare film, so it may not be the lowest. A lower one would have a higher work, and could have another line-up and dipole.", "The comparison with measurements had each search's own bare slabs and joined cell, so it doesn't test a work that is found this way."]}, "run_times": ["structure search with the learned potential PET-MAD and D3 (256 atoms): 598 s on 16 vCPUs (Intel Xeon).", "r²SCAN+rVV10 potentials and edges of a bulk crystal in our DFT code (8 atoms): 5 s on 16 vCPUs (AMD EPYC).", "HSE06 band edges of a bulk crystal in our DFT code (8 atoms): 12 s on 16 vCPUs (AMD EPYC).", "r²SCAN+rVV10 relaxation of a slab in our DFT code (256 atoms): 1,355 s on 60 vCPUs (Intel Xeon).", "r²SCAN+rVV10 single point of a slab in our DFT code (256 atoms): 1,067 s on 60 vCPUs (AMD EPYC).", "r²SCAN+rVV10 relaxation of a slab in our DFT code, 2 runs (96 to 160 atoms): 348 to 480 s each on 16 vCPUs (Intel Xeon).", "r²SCAN+rVV10 single point of a slab in our DFT code, 2 runs (96 to 160 atoms): 121 to 396 s each on 16 vCPUs (Intel Xeon).", "r²SCAN+rVV10 relaxation of the film that starts from the table's slab in our DFT code (96 atoms): 234 s on 16 vCPUs (Intel Xeon).", "r²SCAN+rVV10 single point of the film that starts from the table's slab in our DFT code (96 atoms): 182 s on 16 vCPUs (Intel Xeon).", "HSE06 band edges of KCuO₂, at listed points and over the zone, in our DFT code (8 atoms): 13 s on 16 vCPUs (AMD EPYC)."]}